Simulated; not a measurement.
{"material": "F-43m CdSe(110) on I-42d AgAlS₂(101)", "family": "junctions of semiconductors and insulators", "design": {"substrate": "AgAlS2", "film": "CdSe F-43m", "fit": 1}, "method": "One abrupt interface between two stoichiometric slabs in vacuum, at 0 K, with the film strained to the substrate. Each crystal was relaxed beforehand in r²SCAN+rVV10 in VASP. The learned potential PET-MAD ranked its faces and endings, and with D3 chose the arrangement, and but for a ferromagnet set the film's thinning and inner displacements and each slab's far face, which DFT holds as they are. r²SCAN+rVV10 in our DFT code (PAW, 480 eV, dipole correction) relaxed up to 6 Å on each side of the interface, and the same atoms of each slab alone, for up to three pairs of endings. The values are those of the pair with the highest work of separation less what its two cuts cost in the potential. Band edges are those of the unstrained bulk crystals in HSE06, plus any spin–orbit shift from r²SCAN in VASP, lined up by the atoms' potentials in each slab's middle, and followed to the interface along any field there.", "check_against_measurements": {"summary": "The valence offsets were compared with published measurements on 103 pairs, whatever face was measured, and the conduction offsets on 40, many of them derived from measured gaps. They were 0.91 and 0.93 eV off (root mean square). Half of the valence offsets were within 0.38 eV, but 19 missed by over 1 eV, and the worst by 3.9 eV. Sorted afterwards, those with a face that is said to be made neutral by a partly filled plane, or with a warning of a field, did no better than predicting no change, and those with a gap of over 6 eV were about 1.2 eV off. The work and the dipole are unchecked. About a fifth of the library was added after this comparison: most of its magnets, ordered alloys and semimetals, every crystal of over 24 atoms, and those with Pr, Nd or a noble gas.", "properties": {"valence offset": {"bar": "missed, with a mean error in a change of 0.92 eV, against a bar of 0.35 and 1.76 for predicting no change", "least_change_taken_as_resolved": "0.95 eV"}, "conduction offset": {"bar": "missed, with a mean error in a change of 0.70 eV, against a bar of 0.35 and 1.42 for predicting no change", "least_change_taken_as_resolved": "0.95 eV"}}}, "known_limit": "Where a line on other endings gives only their values, their warnings weren't printed. Such an ending may have a field, charge in its bands, next to no gap or rearranged atoms, as about half of those in a test of junctions did. Our DFT code often warns that a k-mesh, which is shifted off Γ, lacks the crystal's symmetry. For 107 bulk crystals with that warning, the HSE06 gaps were within 0.1 eV of VASP's. Its effect on the slabs is untested.", "warnings": ["Nothing tests whether the two crystals would react, or whether this interface could be grown. Other faces, endings or oxygen contents can give very different values."], "substrate": {"formula": "AgAlS2", "space_group": "I-42d", "lattice_lengths_A": [5.707, 5.707, 10.278], "face": "(101)", "cells_in_the_ending": 1, "outer_planes_before_relaxing": "S, Al at 0.4 Å, S at 1.0 Å, Al at 1.7 Å", "hse06_gap_eV": 3.19, "spin_orbit_coupling_included": true, "bare_ionisation_energy_eV": 6.98, "bare_electron_affinity_eV": 3.79}, "film": {"formula": "CdSe", "space_group": "F-43m", "lattice_lengths_A": [6.111, 6.111, 6.111], "face": "(110)", "cells_in_the_ending": 1, "outer_planes_before_relaxing": "CdSe, CdSe at 2.2 Å", "hse06_gap_eV": 1.39, "spin_orbit_coupling_included": true, "bare_ionisation_energy_eV": 6.14, "bare_electron_affinity_eV": 4.75}, "fit": "4 cells of CdSe(110) on 3 of AgAlS₂(101), with [1-11] along [1-3-1], in 100.6 Å² and 184 atoms; the film is strained by −0.9% and −3.8% in the plane and +2.8% along its normal", "values": {"valence_offset_eV": 0.41, "conduction_offset_eV": -1.39, "work_of_separation_J_per_m2": 0.74, "shortest_distance_across_A": 2.37, "interface_dipole_eV": -0.42, "alignment": "straddling (type I), with the lower conduction edge in CdSe and the higher valence edge in CdSe"}, "standard_errors": {}, "definitions": {"valence_offset_eV": "The film's valence edge less the substrate's.", "conduction_offset_eV": "The film's conduction edge less the substrate's.", "work_of_separation_J_per_m2": "The energy to part the interface into two relaxed slabs, with the film still strained.", "shortest_distance_across_A": "The shortest distance between an atom of the substrate and one of the film.", "interface_dipole_eV": "How far joining raises the film's levels against the substrate's, from where a common vacuum level puts them."}, "search": ["the learned potential PET-MAD, with D3's dispersion, relaxed 32 placings of 2 pairs of endings, and has a work of separation of 0.74 J/m² for this one", "AgAlS₂ ends, before relaxing and in one cell of its face, in S, Al at 0.4 Å, S at 1.0 Å, Al at 1.7 Å", "CdSe ends, before relaxing and in one cell of its face, in CdSe, CdSe at 2.2 Å"], "other_endings": ["in the same DFT with AgAlS₂ ending in Ag, S at 0.6 Å, Ag at 1.2 Å, S at 2.1 Å, which ranks 0.10 J/m² behind: valence offset +0.23 eV, conduction offset −1.57 eV, dipole −0.26 eV and work of separation 0.64 J/m²"], "bonding": "shortest distance across 2.37 Å (Se–Al, the film's atom first); contacts within 1.17 times their covalent radii and 0.7 Å of both atoms' shortest: Se–Al 3.0 per nm² at 2.37–2.46 Å, Cd–S 5.0 per nm² at 2.57–2.87 Å", "structure": {"cell_A": [[8.561, 5.878, 0.0], [-8.561, 5.878, 0.0], [0.0, 0.0, 56.0]], "symbols": "Ag S Ag S Al S Al S Ag S Ag S Al S Al S Ag S Ag S Al S Al S Ag S Ag S Al S Al S Ag S Ag S Al S Al S Ag S Ag S Al S Al S Ag S Ag S Al S Al S Ag S Ag S Al S Al S Ag S Ag S Al S Al S Ag S Ag S Al S Al S Ag S Ag S Al S Al S Ag S Ag S Al S Al S Cd Se Cd Se Cd Se Cd Se Cd Se Cd Se Cd Se Cd Se Cd Se Cd Se Cd Se Cd Se Cd Se Cd Se Cd Se Cd Se Cd Se Cd Se Cd Se Cd Se Cd Se Cd Se Cd Se Cd Se Cd Se Cd Se Cd Se Cd Se Cd Se Cd Se Cd Se Cd Se Cd Se Cd Se Cd Se Cd Se Cd Se Cd Se Cd Se Cd Se Cd Se Cd Se Cd Se Cd Se", "substrate_atoms": 96, "positions_from_the_learned_potential_A": [[3.05, 7.03, 7.08], [-0.85, 8.45, 6.6], [-5.41, 3.89, 7.86], [1.3, 6.16, 8.41], [-0.08, 7.99, 8.62], [1.15, 9.76, 9.35], [0.0, 11.6, 10.0], [-1.42, 7.41, 10.39], [2.83, 9.33, 11.22], [-4.03, 5.26, 11.86], [0.0, 7.08, 12.48], [1.43, 9.01, 13.33], [0.0, 10.71, 13.73], [-1.68, 6.64, 14.35], [2.85, 8.46, 14.98], [-4.28, 4.28, 15.38], [-0.0, 6.21, 16.23], [1.68, 8.03, 16.85], [0.0, 9.85, 17.47], [-1.43, 5.91, 18.32], [2.85, 7.6, 18.72], [-4.53, 3.54, 19.34], [-5.71, 5.35, 19.97], [1.38, 7.09, 20.35], [-0.12, 8.94, 21.32], [-6.98, 4.95, 21.77], [2.87, 6.66, 22.36], [-1.48, 8.78, 23.47], [-5.7, 4.63, 23.59], [1.21, 6.35, 24.27], [0.11, 8.27, 24.98], [1.52, 9.98, 25.3], [-2.66, 7.03, 7.08], [2.0, 2.58, 6.6], [-2.56, 9.77, 7.86], [-4.41, 6.16, 8.41], [2.78, 2.11, 8.62], [4.01, 3.88, 9.35], [2.86, 5.72, 10.0], [1.43, 1.53, 10.39], [-2.87, 9.33, 11.22], [7.39, 5.26, 11.86], [-5.71, 7.08, 12.48], [4.28, 3.14, 13.33], [2.85, 4.83, 13.73], [-7.39, 6.64, 14.35], [-2.85, 8.46, 14.98], [-1.43, 10.15, 15.38], [-5.71, 6.21, 16.23], [-4.03, 8.03, 16.85], [2.85, 3.97, 17.47], [-7.13, 5.91, 18.32], [-2.85, 7.6, 18.72], [-1.68, 9.42, 19.34], [5.71, 5.35, 19.97], [-4.32, 7.09, 20.36], [2.63, 3.01, 21.4], [4.49, 4.82, 21.79], [-2.61, 6.85, 22.24], [1.42, 2.75, 23.64], [5.59, 4.62, 23.73], [-4.37, 6.36, 24.04], [3.19, 2.23, 25.04], [4.2, 4.19, 25.43], [0.2, 1.15, 7.08], [-3.7, 2.58, 6.6], [0.3, 3.89, 7.86], [7.01, 6.16, 8.41], [-2.93, 2.11, 8.62], [-1.7, 3.88, 9.35], [-2.85, 5.72, 10.0], [4.29, 7.41, 10.39], [-0.02, 3.45, 11.22], [1.68, 5.26, 11.86], [5.71, 7.08, 12.48], [-1.43, 3.14, 13.33], [-2.85, 4.83, 13.73], [4.03, 6.64, 14.35], [0.0, 2.58, 14.98], [1.43, 4.28, 15.38], [5.71, 6.21, 16.23], [-1.18, 2.15, 16.85], [-2.85, 3.97, 17.47], [4.28, 5.91, 18.32], [-0.0, 1.72, 18.72], [1.18, 3.54, 19.34], [0.0, 5.35, 19.97], [-1.4, 1.15, 20.4], [-2.81, 3.11, 21.17], [-1.11, 4.87, 21.86], [-0.0, 0.92, 22.59], [4.16, 8.72, 23.13], [-0.03, 4.5, 23.82], [6.74, 6.42, 24.37], [-3.05, 2.39, 24.84], [-1.66, 4.1, 25.32], [1.9, 6.44, 48.65], [-0.24, 7.66, 49.4], [-0.24, 8.9, 47.1], [1.9, 10.43, 46.89], [1.9, 6.01, 44.7], [-0.24, 7.54, 44.79], [-0.24, 8.9, 42.53], [1.9, 10.42, 42.53], [1.9, 5.97, 40.31], [-0.24, 7.48, 40.31], [-0.24, 8.9, 38.09], [1.9, 10.42, 38.09], [1.9, 5.97, 35.87], [-0.24, 7.48, 35.87], [-0.24, 8.9, 33.65], [1.9, 10.42, 33.65], [1.93, 5.98, 31.4], [-0.29, 7.37, 31.52], [-0.41, 8.77, 29.33], [1.87, 10.07, 29.56], [2.29, 5.92, 26.6], [-0.35, 7.36, 27.12], [6.18, 6.44, 48.65], [4.04, 7.66, 49.4], [4.04, 8.9, 47.1], [-2.38, 4.55, 46.89], [6.18, 6.01, 44.7], [4.04, 7.54, 44.79], [4.04, 8.9, 42.53], [-2.38, 4.55, 42.53], [6.18, 5.97, 40.31], [4.04, 7.48, 40.31], [4.04, 8.9, 38.09], [-2.38, 4.55, 38.09], [6.18, 5.97, 35.87], [4.04, 7.48, 35.87], [4.04, 8.9, 33.65], [-2.38, 4.55, 33.65], [6.26, 5.94, 31.43], [4.11, 7.44, 31.45], [-4.34, 3.05, 29.29], [-2.33, 4.65, 29.16], [6.41, 6.21, 27.22], [4.24, 7.75, 26.85], [-2.38, 6.44, 48.65], [-4.52, 7.66, 49.4], [4.04, 3.03, 47.1], [6.18, 4.55, 46.89], [-2.38, 6.01, 44.7], [-4.52, 7.54, 44.79], [4.04, 3.03, 42.53], [6.18, 4.55, 42.53], [-2.38, 5.97, 40.31], [-4.52, 7.48, 40.31], [4.04, 3.03, 38.09], [6.18, 4.55, 38.09], [-2.38, 5.97, 35.87], [-4.52, 7.48, 35.87], [4.04, 3.03, 33.65], [6.18, 4.55, 33.65], [-2.48, 5.93, 31.43], [-4.56, 7.53, 31.4], [3.9, 3.09, 29.19], [6.12, 4.53, 29.19], [-2.6, 5.99, 26.79], [-4.89, 7.18, 27.26], [-6.66, 6.44, 48.65], [-0.24, 1.78, 49.4], [-0.24, 3.03, 47.1], [1.9, 4.55, 46.89], [-6.66, 6.01, 44.7], [-0.24, 1.66, 44.79], [-0.24, 3.03, 42.53], [1.9, 4.55, 42.53], [-6.66, 5.97, 40.31], [-0.24, 1.61, 40.31], [-0.24, 3.03, 38.09], [1.9, 4.55, 38.09], [-6.66, 5.97, 35.87], [-0.24, 1.61, 35.87], [-0.24, 3.03, 33.65], [1.9, 4.55, 33.65], [-6.68, 6.01, 31.47], [-0.23, 1.68, 31.39], [-0.16, 3.13, 29.17], [1.93, 4.79, 28.99], [-7.02, 5.56, 27.44], [0.02, 1.69, 27.06]], "relaxed_positions_A": [[3.05, 7.03, 7.08], [-0.85, 8.45, 6.6], [-5.41, 3.89, 7.86], [1.3, 6.16, 8.41], [-0.08, 7.99, 8.62], [1.15, 9.76, 9.35], [0.0, 11.6, 10.0], [-1.42, 7.41, 10.39], [2.83, 9.33, 11.22], [-4.03, 5.26, 11.86], [0.0, 7.08, 12.48], [1.43, 9.01, 13.33], [0.0, 10.71, 13.73], [-1.68, 6.64, 14.35], [2.85, 8.46, 14.98], [-4.28, 4.28, 15.38], [0.0, 6.21, 16.23], [1.68, 8.03, 16.85], [0.0, 9.85, 17.47], [-1.43, 5.91, 18.32], [2.85, 7.6, 18.72], [-4.53, 3.54, 19.34], [-5.71, 5.35, 19.97], [1.38, 7.09, 20.36], [-0.13, 8.94, 21.32], [-6.98, 4.94, 21.78], [2.87, 6.65, 22.36], [-1.49, 8.76, 23.48], [-5.7, 4.63, 23.59], [1.21, 6.36, 24.27], [0.11, 8.27, 24.99], [1.51, 9.98, 25.3], [-2.66, 7.03, 7.08], [2.0, 2.58, 6.6], [-2.56, 9.77, 7.86], [-4.41, 6.16, 8.41], [2.78, 2.11, 8.62], [4.01, 3.88, 9.35], [2.86, 5.72, 10.0], [1.43, 1.53, 10.39], [-2.87, 9.33, 11.22], [7.39, 5.26, 11.86], [-5.71, 7.08, 12.48], [4.28, 3.14, 13.33], [2.85, 4.83, 13.73], [-7.39, 6.64, 14.35], [-2.85, 8.46, 14.98], [-1.43, 10.15, 15.38], [-5.71, 6.21, 16.23], [-4.03, 8.03, 16.85], [2.85, 3.97, 17.47], [-7.13, 5.91, 18.32], [-2.85, 7.6, 18.72], [-1.68, 9.42, 19.34], [5.71, 5.35, 19.97], [-4.32, 7.09, 20.36], [2.61, 3.0, 21.41], [4.49, 4.81, 21.79], [-2.61, 6.84, 22.23], [1.43, 2.75, 23.66], [5.6, 4.62, 23.73], [-4.36, 6.36, 24.06], [3.2, 2.23, 25.05], [4.21, 4.2, 25.44], [0.2, 1.15, 7.08], [-3.7, 2.58, 6.6], [0.3, 3.89, 7.86], [7.01, 6.16, 8.41], [-2.93, 2.11, 8.62], [-1.7, 3.88, 9.35], [-2.85, 5.72, 10.0], [4.29, 7.41, 10.39], [-0.02, 3.45, 11.22], [1.68, 5.26, 11.86], [5.71, 7.08, 12.48], [-1.43, 3.14, 13.33], [-2.85, 4.83, 13.73], [4.03, 6.64, 14.35], [0.0, 2.58, 14.98], [1.43, 4.28, 15.38], [5.71, 6.21, 16.23], [-1.18, 2.15, 16.85], [-2.85, 3.97, 17.47], [4.28, 5.91, 18.32], [0.0, 1.72, 18.72], [1.18, 3.54, 19.34], [0.0, 5.35, 19.97], [-1.4, 1.14, 20.41], [-2.81, 3.11, 21.17], [-1.1, 4.86, 21.86], [0.01, 0.92, 22.58], [4.16, 8.71, 23.13], [-0.02, 4.5, 23.81], [6.76, 6.42, 24.38], [-3.04, 2.39, 24.83], [-1.64, 4.1, 25.32], [1.9, 6.44, 48.66], [-0.23, 7.66, 49.41], [-0.24, 8.91, 47.11], [1.9, 10.43, 46.91], [1.91, 6.02, 44.71], [-0.23, 7.54, 44.81], [-0.24, 8.91, 42.55], [1.9, 10.43, 42.55], [1.9, 5.97, 40.33], [-0.24, 7.49, 40.32], [-0.24, 8.91, 38.1], [1.9, 10.43, 38.1], [1.9, 5.97, 35.88], [-0.24, 7.49, 35.88], [-0.24, 8.91, 33.66], [1.9, 10.43, 33.66], [1.94, 5.98, 31.41], [-0.29, 7.37, 31.54], [-0.41, 8.77, 29.34], [1.87, 10.06, 29.57], [2.29, 5.93, 26.6], [-0.37, 7.37, 27.12], [6.19, 6.44, 48.66], [4.05, 7.66, 49.41], [4.04, 8.91, 47.11], [-2.38, 4.55, 46.91], [6.19, 6.02, 44.71], [4.05, 7.54, 44.81], [4.04, 8.91, 42.55], [-2.38, 4.55, 42.55], [6.18, 5.97, 40.33], [4.04, 7.49, 40.32], [4.04, 8.91, 38.1], [-2.38, 4.55, 38.1], [6.18, 5.97, 35.88], [4.04, 7.49, 35.88], [4.04, 8.91, 33.66], [-2.38, 4.55, 33.66], [6.26, 5.94, 31.43], [4.11, 7.44, 31.46], [-4.34, 3.04, 29.29], [-2.33, 4.66, 29.16], [6.39, 6.19, 27.22], [4.24, 7.75, 26.85], [-2.38, 6.44, 48.66], [-4.52, 7.66, 49.41], [4.04, 3.03, 47.11], [6.18, 4.55, 46.91], [-2.37, 6.02, 44.71], [-4.51, 7.54, 44.81], [4.04, 3.03, 42.55], [6.18, 4.55, 42.55], [-2.38, 5.97, 40.33], [-4.52, 7.49, 40.32], [4.04, 3.03, 38.1], [6.18, 4.55, 38.1], [-2.38, 5.97, 35.88], [-4.52, 7.49, 35.88], [4.04, 3.03, 33.66], [6.18, 4.55, 33.66], [-2.48, 5.93, 31.43], [-4.56, 7.54, 31.42], [3.89, 3.1, 29.19], [6.12, 4.52, 29.2], [-2.62, 5.98, 26.77], [-4.89, 7.18, 27.28], [-6.66, 6.44, 48.66], [-0.23, 1.78, 49.41], [-0.24, 3.03, 47.11], [1.9, 4.55, 46.91], [-6.65, 6.02, 44.71], [-0.23, 1.66, 44.81], [-0.24, 3.03, 42.55], [1.9, 4.55, 42.55], [-6.66, 5.97, 40.33], [-0.24, 1.61, 40.32], [-0.24, 3.03, 38.1], [1.9, 4.55, 38.1], [-6.66, 5.97, 35.88], [-0.24, 1.61, 35.88], [-0.24, 3.03, 33.66], [1.9, 4.55, 33.66], [-6.68, 6.01, 31.47], [-0.22, 1.68, 31.41], [-0.16, 3.15, 29.18], [1.93, 4.81, 29.0], [-7.01, 5.55, 27.45], [0.01, 1.67, 27.09]], "largest_force_eV_per_A": 0.029}, "run_times": ["structure search with the learned potential PET-MAD and D3 (184 atoms): 332 s on 16 vCPUs (AMD EPYC).", "r²SCAN+rVV10 potentials and edges of a bulk crystal in our DFT code, 2 runs (2 to 8 atoms): 5 to 6 s each on 16 vCPUs (AMD EPYC, Intel Xeon).", "HSE06 band edges of a bulk crystal in our DFT code, 2 runs (2 to 8 atoms): 9 to 11 s each on 16 vCPUs (AMD EPYC, Intel Xeon).", "r²SCAN+rVV10 relaxation of a slab in our DFT code, 5 runs (88 to 184 atoms): 56 to 364 s each on 16 vCPUs (AMD EPYC).", "r²SCAN+rVV10 single point of a slab in our DFT code, 5 runs (88 to 184 atoms): 29 to 256 s each on 16 vCPUs (AMD EPYC, Intel Xeon)."]}